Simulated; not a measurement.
{"material": "Fm-3m SnF₃(110) on Pmna PdP₂O₆(010)", "family": "junctions of semiconductors and insulators", "design": {"substrate": "PdP2O6", "film": "SnF3", "fit": 1}, "method": "One abrupt interface between two stoichiometric slabs in vacuum, at 0 K, with the film strained to the substrate. Indices are on the axes of each space group's standard setting. Each crystal was relaxed beforehand in r²SCAN+rVV10 in VASP. The learned potential PET-MAD ranked its faces and endings, and with D3 chose the arrangement, and but for magnetic metals and some other magnets set the film's thinning and inner displacements and each slab's far face, which DFT holds as they are. r²SCAN+rVV10 in our DFT code (PAW, 480 eV, dipole correction) relaxed up to 6 Å on each side of the interface, and the same atoms of each slab alone, for up to three pairs of endings. The values are those of the pair with the highest work of separation less the cost of its two cuts, which is the potential's less what the bare slabs gain in DFT. A further search with PET-MAD and D3 then tried PdP₂O₆(010) with another cut, which needs a doubled cell. Its best pair of endings was relaxed in the same way, with its next if that was within 0.5 J/m², unless the potential put them over 1.5 J/m² behind the first search's best. They're ranked against single points of the first search's leading pair on that build. In that ranking the cuts' costs are from the bare slabs' DFT energies, with the potential's allowance for one face of a slab having relaxed more than the other. Any lead of under 0.4 J/m² then counts as a tie. Band edges are those of the unstrained bulk crystals in HSE06, plus any spin–orbit shift, lined up by the atoms' potentials in each slab's middle, and followed to the interface along any field there. The spin–orbit shifts of PdP₂O₆ and SnF₃ are from r²SCAN in VASP.", "check_against_measurements": {"summary": "The valence offsets were compared with published measurements on 103 pairs, whatever face was measured, and the conduction offsets on 40, many of them derived from measured gaps. They were 0.91 and 0.93 eV off (root mean square). Half of the valence offsets were within 0.38 eV, but 19 missed by over 1 eV, and the worst by 3.9 eV. Sorted afterwards, those with a face that is said to be made neutral by a partly filled plane, or with a warning of a field, did no better than predicting no change, and those with a gap of over 6 eV were about 1.2 eV off. The work and the dipole are unchecked. About a fifth of the library was added after this comparison: most of its magnets, ordered alloys and semimetals, every crystal of over 24 atoms, and those with Pr, Nd or a noble gas.", "properties": {"valence offset": {"bar": "missed, with a mean error in a change of 0.92 eV, against a bar of 0.35 and 1.76 for predicting no change", "least_change_taken_as_resolved": "0.95 eV"}, "conduction offset": {"bar": "missed, with a mean error in a change of 0.70 eV, against a bar of 0.35 and 1.42 for predicting no change", "least_change_taken_as_resolved": "0.95 eV"}}}, "known_limit": "Our DFT code often warns that a k-mesh, which is shifted off Γ, lacks the crystal's symmetry. For 107 bulk crystals with that warning, the HSE06 gaps were within 0.1 eV of VASP's. Its effect on the slabs is untested.", "warnings": ["Nothing tests how far the two crystals would react in time, or whether this interface could be grown. Other faces, endings or oxygen contents can give very different values."], "caution": "Some of these results are doubtful; see the notes after them.", "substrate": {"formula": "PdP2O6", "space_group": "Pmna", "lattice_lengths_A": [12.543, 4.456, 4.148], "face": "(010)", "cells_in_the_ending": 2, "outer_planes_before_relaxing": "Pd₂, O₈ at 1.2 Å, O₄ at 1.5 Å, P₈ at 2.2 Å", "on_the_relaxed_bare_face": "each element's outermost atom lies at a depth of 0.0 Å for Pd, 0.0 Å for O and 1.0 Å for P", "hse06_gap_eV": 3.95, "r2scan_rvv10_gap_without_spin_orbit_coupling_eV": 2.25, "spin_orbit_coupling_included": true, "bare_ionisation_energy_eV": null, "bare_electron_affinity_eV": null}, "film": {"formula": "SnF3", "space_group": "Fm-3m", "lattice_lengths_A": [8.683, 8.683, 8.683], "face": "(110)", "cells_in_the_ending": 1, "outer_planes_before_relaxing": "F₂, Sn₂F₂ at 1.7 Å (the cut goes through a plane of F₄, and leaves it partly filled, with F₂)", "on_the_relaxed_bare_face": "each element's outermost atom lies at a depth of 0.0 Å for F and 0.9 Å for Sn", "note": "The lattice lengths are the unstrained crystal's, and the bare levels the strained film's.", "hse06_gap_eV": 3.97, "r2scan_rvv10_gap_without_spin_orbit_coupling_eV": 3.2, "spin_orbit_coupling_included": true, "bare_ionisation_energy_eV": 8.37, "bare_electron_affinity_eV": 4.41}, "fit": "2 cells of SnF₃(110) on 2 of PdP₂O₆(010), with [001] along [001], in 104.1 Å² and 276 atoms; the film is strained by +2.1% and −4.5% in the plane and −1.0% along its normal", "values": {"valence_offset_eV": -0.15, "conduction_offset_eV": -0.14, "work_of_separation_J_per_m2": null, "shortest_distance_across_A": 2.04, "interface_dipole_eV": null, "alignment": "between types I and II, as the two conduction edges are nearly level"}, "standard_errors": {}, "definitions": {"valence_offset_eV": "The film's valence edge less the substrate's.", "conduction_offset_eV": "The film's conduction edge less the substrate's.", "work_of_separation_J_per_m2": "The energy to part the interface into two relaxed slabs, with the film still strained.", "shortest_distance_across_A": "The shortest distance between an atom of the substrate and one of the film.", "interface_dipole_eV": "How far joining raises the film's levels against the substrate's, from where a common vacuum level puts them."}, "search": ["PdP₂O₆(010) is made neutral by a partly filled outer plane, and ends, before relaxing and in 2 cells of its face, in Pd₂, O₈ at 1.2 Å, O₄ at 1.5 Å, P₈ at 2.2 Å", "SnF₃ ends, before relaxing and in one cell of its face, in F₂, Sn₂F₂ at 1.7 Å (the cut goes through a plane of F₄, and leaves it partly filled, with F₂)"], "other_endings": null, "bonding": "shortest distance across 2.04 Å (F–Pd, the film's atom first); contacts within 1.17 times their covalent radii and 0.7 Å of both atoms' shortest: F–Pd 1.9 per nm² at 2.04–2.05 Å", "structure": {"cell_A": [[8.296, 0.0, 0.0], [0.0, 12.543, 0.0], [0.0, 0.0, 51.84]], "symbols": "Pd Pd O O O O O O O O O O O O P P P P P P P P O O O O O O O O O O O O Pd Pd Pd Pd O O O O O O O O O O O O P P P P P P P P O O O O O O O O O O O O Pd Pd Pd Pd O O O O O O O O O O O O P P P P P P P P O O O O O O O O O O O O Pd Pd Pd Pd O O O O O O O O O O O O P P P P P P P P O O O O O O O O O O O O Pd Pd Pd Pd O O O O O O O O O O O O P P P P P P P P O O O O O O O O O O O O Pd Pd F F Sn Sn F F F F F F Sn Sn F F F F F F Sn Sn F F F F F F Sn Sn F F F F F F Sn Sn F F F F F F Sn Sn F F F F F F Sn Sn F F F F F F Sn Sn F F F F F F Sn Sn F F F F F F Sn Sn F F F F F F Sn Sn F F F F F F Sn Sn F F F F", "substrate_atoms": 180, "positions_from_the_learned_potential_A": [[1.64, 0.0, 6.77], [4.58, 6.27, 6.78], [0.05, 1.29, 6.56], [6.17, 7.56, 6.57], [0.06, 11.26, 6.56], [6.17, 4.97, 6.55], [3.19, 1.32, 7.01], [3.05, 7.6, 7.02], [3.18, 11.21, 7.01], [3.05, 4.94, 7.0], [5.0, 2.94, 7.21], [4.99, 9.59, 7.21], [1.25, 3.31, 7.2], [1.25, 9.23, 7.21], [0.22, 2.22, 7.73], [0.21, 10.33, 7.73], [6.02, 4.05, 7.73], [6.01, 8.49, 7.74], [4.0, 2.04, 8.04], [3.99, 10.49, 8.03], [2.23, 4.23, 8.03], [2.23, 8.32, 8.04], [7.26, 9.41, 8.01], [7.28, 3.15, 8.0], [3.11, 9.41, 8.82], [3.12, 3.14, 8.81], [4.86, 11.18, 9.04], [5.6, 4.68, 9.03], [4.87, 1.37, 9.04], [5.6, 7.87, 9.05], [0.63, 10.94, 9.03], [1.37, 4.93, 9.03], [0.63, 1.6, 9.04], [1.35, 7.63, 9.04], [8.26, 0.0, 10.17], [6.27, 6.27, 10.17], [4.12, 0.0, 10.25], [2.1, 6.27, 10.25], [7.53, 1.42, 11.42], [6.99, 7.69, 11.42], [7.53, 11.12, 11.42], [6.99, 4.85, 11.42], [3.38, 1.42, 11.42], [2.84, 7.69, 11.42], [3.38, 11.12, 11.42], [2.84, 4.85, 11.42], [5.19, 3.14, 11.76], [5.19, 9.41, 11.76], [1.04, 3.14, 11.76], [1.04, 9.41, 11.76], [0.0, 2.16, 12.47], [0.0, 10.39, 12.47], [6.22, 4.12, 12.47], [6.22, 8.43, 12.47], [4.15, 2.16, 12.47], [4.15, 10.39, 12.47], [2.07, 4.12, 12.47], [2.07, 8.43, 12.47], [7.26, 9.41, 13.17], [7.26, 3.14, 13.17], [3.11, 9.41, 13.17], [3.11, 3.14, 13.17], [4.92, 11.12, 13.52], [5.45, 4.85, 13.52], [4.92, 1.42, 13.52], [5.45, 7.69, 13.52], [0.77, 11.12, 13.52], [1.31, 4.85, 13.52], [0.77, 1.42, 13.52], [1.31, 7.69, 13.52], [0.0, 0.0, 14.7], [6.22, 6.27, 14.7], [4.15, 0.0, 14.7], [2.07, 6.27, 14.7], [7.53, 1.42, 15.87], [6.99, 7.69, 15.87], [7.53, 11.12, 15.87], [6.99, 4.85, 15.87], [3.38, 1.42, 15.87], [2.84, 7.69, 15.87], [3.38, 11.12, 15.87], [2.84, 4.85, 15.87], [5.19, 3.14, 16.22], [5.19, 9.41, 16.22], [1.04, 3.14, 16.22], [1.04, 9.41, 16.22], [0.0, 2.16, 16.92], [0.0, 10.39, 16.92], [6.22, 4.12, 16.92], [6.22, 8.43, 16.92], [4.15, 2.16, 16.92], [4.15, 10.39, 16.92], [2.07, 4.12, 16.92], [2.07, 8.43, 16.92], [7.26, 9.41, 17.63], [7.26, 3.14, 17.63], [3.11, 9.41, 17.63], [3.11, 3.14, 17.63], [4.92, 11.12, 17.97], [5.45, 4.85, 17.97], [4.92, 1.42, 17.97], [5.45, 7.69, 17.97], [0.77, 11.12, 17.97], [1.31, 4.85, 17.97], [0.77, 1.42, 17.97], [1.31, 7.69, 17.97], [0.0, 0.0, 19.15], [6.22, 6.27, 19.15], [4.15, 0.0, 19.15], [2.07, 6.27, 19.15], [7.53, 1.42, 20.33], [6.99, 7.69, 20.33], [7.53, 11.12, 20.33], [6.99, 4.85, 20.33], [3.38, 1.42, 20.33], [2.84, 7.69, 20.33], [3.38, 11.12, 20.33], [2.84, 4.85, 20.33], [5.19, 3.14, 20.68], [5.19, 9.41, 20.68], [1.04, 3.14, 20.68], [1.04, 9.41, 20.68], [0.0, 2.16, 21.38], [0.0, 10.39, 21.38], [6.22, 4.12, 21.38], [6.22, 8.43, 21.38], [4.15, 2.16, 21.38], [4.15, 10.39, 21.38], [2.07, 4.12, 21.38], [2.07, 8.43, 21.38], [7.26, 9.41, 22.08], [7.26, 3.14, 22.08], [3.11, 9.41, 22.08], [3.11, 3.14, 22.08], [4.91, 11.13, 22.44], [5.5, 4.86, 22.46], [4.91, 1.41, 22.44], [5.5, 7.68, 22.46], [0.79, 11.13, 22.41], [1.25, 4.86, 22.39], [0.78, 1.42, 22.42], [1.26, 7.7, 22.41], [0.04, 12.54, 23.61], [6.12, 6.27, 23.79], [4.1, 12.54, 23.6], [2.06, 6.28, 23.51], [7.56, 1.35, 24.83], [6.76, 7.67, 25.08], [7.59, 11.14, 24.8], [6.72, 4.85, 25.11], [3.32, 1.54, 24.67], [2.84, 7.61, 24.74], [3.34, 10.99, 24.69], [2.85, 4.85, 24.61], [5.22, 2.94, 25.5], [5.25, 9.6, 25.47], [0.98, 3.14, 24.96], [0.98, 9.32, 25.04], [0.11, 2.08, 25.82], [0.1, 10.43, 25.83], [6.21, 3.99, 26.23], [6.23, 8.53, 26.2], [3.93, 2.15, 25.9], [3.96, 10.38, 25.92], [1.98, 4.18, 25.63], [1.99, 8.33, 25.73], [7.4, 9.54, 26.67], [7.4, 2.98, 26.66], [3.02, 9.23, 26.5], [2.97, 3.29, 26.47], [4.15, 11.28, 27.11], [5.65, 4.53, 27.47], [4.14, 1.26, 27.09], [5.61, 8.0, 27.43], [0.96, 11.15, 26.81], [1.14, 4.94, 26.61], [0.94, 1.37, 26.84], [1.18, 7.64, 26.79], [2.51, 12.53, 27.04], [1.79, 6.18, 27.96], [5.99, 4.61, 45.29], [6.05, 7.52, 45.29], [1.31, 6.07, 44.41], [5.6, 6.08, 44.14], [7.4, 6.04, 43.3], [3.64, 6.06, 44.49], [1.72, 7.57, 43.04], [1.74, 4.56, 43.04], [5.04, 7.6, 42.76], [5.02, 4.62, 42.73], [5.46, 2.96, 41.62], [1.23, 9.21, 41.57], [3.56, 9.22, 41.2], [7.17, 9.24, 42.53], [5.97, 4.36, 40.28], [5.97, 7.81, 40.27], [1.82, 4.68, 40.03], [1.82, 7.5, 40.03], [1.82, 6.09, 38.63], [5.97, 6.09, 38.64], [8.17, 6.08, 38.63], [3.77, 6.09, 38.63], [1.82, 7.5, 37.24], [1.82, 4.68, 37.23], [5.97, 7.81, 36.99], [5.97, 4.36, 36.99], [5.97, 2.95, 35.59], [1.82, 2.95, 35.6], [4.02, 2.95, 35.59], [7.91, 2.95, 35.59], [5.97, 4.36, 34.19], [5.97, 7.81, 34.19], [1.82, 4.68, 33.95], [1.82, 7.5, 33.95], [1.3, 6.09, 32.67], [5.46, 6.09, 32.55], [7.7, 6.08, 33.19], [2.96, 6.13, 31.68], [0.72, 7.67, 31.46], [0.78, 4.54, 31.44], [6.02, 7.66, 31.07], [6.09, 4.57, 31.01], [5.71, 2.99, 29.65], [1.6, 3.01, 30.32], [3.13, 3.17, 31.49], [8.05, 3.03, 29.52], [2.26, 4.57, 29.18], [2.37, 7.6, 29.33], [5.99, 10.88, 45.29], [6.05, 1.25, 45.29], [1.31, 12.34, 44.41], [5.6, 12.35, 44.14], [7.4, 12.32, 43.3], [3.64, 12.34, 44.49], [1.72, 1.3, 43.04], [1.74, 10.83, 43.04], [5.04, 1.32, 42.76], [5.02, 10.89, 42.73], [5.46, 9.23, 41.62], [1.23, 2.94, 41.57], [3.56, 2.94, 41.2], [7.17, 2.97, 42.53], [5.97, 10.64, 40.28], [5.97, 1.54, 40.27], [1.82, 10.95, 40.03], [1.82, 1.23, 40.03], [1.82, 12.36, 38.63], [5.97, 12.36, 38.64], [8.17, 12.35, 38.63], [3.77, 12.36, 38.63], [1.82, 1.23, 37.24], [1.82, 10.95, 37.23], [5.97, 1.54, 36.99], [5.97, 10.63, 36.99], [5.97, 9.22, 35.59], [1.82, 9.23, 35.6], [4.02, 9.22, 35.59], [7.91, 9.23, 35.59], [5.97, 10.64, 34.19], [5.97, 1.54, 34.19], [1.82, 10.95, 33.95], [1.82, 1.23, 33.95], [1.33, 12.35, 32.64], [5.49, 12.4, 32.5], [7.71, 12.41, 33.05], [2.98, 12.41, 31.64], [0.88, 1.46, 31.49], [0.79, 10.74, 31.47], [6.09, 1.42, 31.12], [6.13, 10.85, 31.1], [5.65, 9.27, 29.71], [1.56, 9.2, 30.3], [3.18, 9.21, 31.42], [8.02, 9.17, 29.54], [2.26, 10.5, 29.11], [2.39, 1.71, 29.2]], "relaxed_positions_A": [[1.64, 0.0, 6.77], [4.58, 6.27, 6.78], [0.05, 1.29, 6.56], [6.17, 7.56, 6.57], [0.06, 11.26, 6.56], [6.17, 4.97, 6.55], [3.19, 1.32, 7.01], [3.05, 7.6, 7.02], [3.18, 11.21, 7.01], [3.05, 4.94, 7.0], [5.0, 2.94, 7.21], [4.99, 9.59, 7.21], [1.25, 3.31, 7.2], [1.25, 9.23, 7.21], [0.22, 2.22, 7.73], [0.21, 10.33, 7.73], [6.02, 4.05, 7.73], [6.01, 8.49, 7.74], [4.0, 2.04, 8.04], [3.99, 10.49, 8.03], [2.23, 4.23, 8.03], [2.23, 8.32, 8.04], [7.26, 9.41, 8.01], [7.28, 3.15, 8.0], [3.11, 9.41, 8.82], [3.12, 3.14, 8.81], [4.86, 11.18, 9.04], [5.6, 4.68, 9.03], [4.87, 1.37, 9.04], [5.6, 7.87, 9.05], [0.63, 10.94, 9.03], [1.37, 4.93, 9.03], [0.63, 1.6, 9.04], [1.35, 7.63, 9.04], [8.26, 0.0, 10.17], [6.27, 6.27, 10.17], [4.12, 0.0, 10.25], [2.1, 6.27, 10.25], [7.53, 1.42, 11.42], [6.99, 7.69, 11.42], [7.53, 11.12, 11.42], [6.99, 4.85, 11.42], [3.38, 1.42, 11.42], [2.84, 7.69, 11.42], [3.38, 11.12, 11.42], [2.84, 4.85, 11.42], [5.19, 3.14, 11.76], [5.19, 9.41, 11.76], [1.04, 3.14, 11.76], [1.04, 9.41, 11.76], [0.0, 2.16, 12.47], [0.0, 10.39, 12.47], [6.22, 4.12, 12.47], [6.22, 8.43, 12.47], [4.15, 2.16, 12.47], [4.15, 10.39, 12.47], [2.07, 4.12, 12.47], [2.07, 8.43, 12.47], [7.26, 9.41, 13.17], [7.26, 3.14, 13.17], [3.11, 9.41, 13.17], [3.11, 3.14, 13.17], [4.92, 11.12, 13.52], [5.45, 4.85, 13.52], [4.92, 1.42, 13.52], [5.45, 7.69, 13.52], [0.77, 11.12, 13.52], [1.31, 4.85, 13.52], [0.77, 1.42, 13.52], [1.31, 7.69, 13.52], [0.0, 0.0, 14.7], [6.22, 6.27, 14.7], [4.15, 0.0, 14.7], [2.07, 6.27, 14.7], [7.53, 1.42, 15.87], [6.99, 7.69, 15.87], [7.53, 11.12, 15.87], [6.99, 4.85, 15.87], [3.38, 1.42, 15.87], [2.84, 7.69, 15.87], [3.38, 11.12, 15.87], [2.84, 4.85, 15.87], [5.19, 3.14, 16.22], [5.19, 9.41, 16.22], [1.04, 3.14, 16.22], [1.04, 9.41, 16.22], [0.0, 2.16, 16.92], [0.0, 10.39, 16.92], [6.22, 4.12, 16.92], [6.22, 8.43, 16.92], [4.15, 2.16, 16.92], [4.15, 10.39, 16.92], [2.07, 4.12, 16.92], [2.07, 8.43, 16.92], [7.26, 9.41, 17.63], [7.26, 3.14, 17.63], [3.11, 9.41, 17.63], [3.11, 3.14, 17.63], [4.92, 11.12, 17.97], [5.45, 4.85, 17.97], [4.92, 1.42, 17.97], [5.45, 7.69, 17.97], [0.77, 11.12, 17.97], [1.31, 4.85, 17.97], [0.77, 1.42, 17.97], [1.31, 7.69, 17.97], [0.0, 0.0, 19.15], [6.22, 6.27, 19.15], [4.15, 0.0, 19.15], [2.07, 6.27, 19.15], [7.53, 1.42, 20.33], [6.99, 7.69, 20.33], [7.53, 11.12, 20.33], [6.99, 4.85, 20.33], [3.38, 1.42, 20.33], [2.84, 7.69, 20.33], [3.38, 11.12, 20.33], [2.84, 4.85, 20.33], [5.19, 3.14, 20.68], [5.19, 9.41, 20.68], [1.04, 3.14, 20.68], [1.04, 9.41, 20.68], [0.0, 2.16, 21.38], [0.0, 10.39, 21.38], [6.22, 4.12, 21.38], [6.22, 8.43, 21.38], [4.15, 2.16, 21.38], [4.15, 10.39, 21.38], [2.07, 4.12, 21.38], [2.07, 8.43, 21.38], [7.26, 9.41, 22.08], [7.26, 3.14, 22.08], [3.11, 9.41, 22.08], [3.11, 3.14, 22.08], [4.91, 11.13, 22.44], [5.5, 4.86, 22.46], [4.91, 1.41, 22.44], [5.5, 7.68, 22.47], [0.79, 11.12, 22.42], [1.26, 4.85, 22.4], [0.78, 1.42, 22.42], [1.27, 7.7, 22.41], [0.03, 12.53, 23.6], [6.12, 6.27, 23.79], [4.11, 12.54, 23.6], [2.06, 6.27, 23.53], [7.56, 1.35, 24.81], [6.77, 7.69, 25.09], [7.59, 11.15, 24.81], [6.75, 4.84, 25.09], [3.33, 1.52, 24.69], [2.85, 7.64, 24.7], [3.35, 11.0, 24.7], [2.83, 4.87, 24.68], [5.24, 2.91, 25.48], [5.26, 9.62, 25.5], [0.98, 3.15, 25.0], [1.0, 9.35, 25.02], [0.1, 2.07, 25.82], [0.13, 10.44, 25.83], [6.22, 3.98, 26.2], [6.25, 8.54, 26.2], [3.95, 2.13, 25.92], [3.96, 10.4, 25.93], [1.98, 4.16, 25.69], [2.01, 8.34, 25.72], [7.42, 9.54, 26.67], [7.4, 2.98, 26.65], [3.02, 9.25, 26.51], [2.99, 3.27, 26.49], [4.15, 11.29, 27.13], [5.64, 4.51, 27.45], [4.16, 1.24, 27.11], [5.67, 8.0, 27.45], [0.97, 11.16, 26.83], [1.13, 4.91, 26.68], [0.95, 1.36, 26.81], [1.17, 7.6, 26.73], [2.51, 12.54, 27.03], [1.75, 6.22, 27.97], [5.94, 4.7, 45.2], [6.0, 7.61, 45.2], [1.26, 6.15, 44.32], [5.54, 6.16, 44.04], [7.35, 6.13, 43.2], [3.58, 6.15, 44.4], [1.66, 7.66, 42.95], [1.68, 4.65, 42.95], [4.98, 7.68, 42.67], [4.96, 4.71, 42.63], [5.4, 3.04, 41.53], [1.18, 9.29, 41.47], [3.5, 9.3, 41.11], [7.11, 9.33, 42.44], [5.91, 4.45, 40.18], [5.91, 7.9, 40.18], [1.76, 4.76, 39.94], [1.76, 7.58, 39.94], [1.76, 6.17, 38.54], [5.91, 6.18, 38.55], [8.11, 6.17, 38.53], [3.71, 6.18, 38.53], [1.76, 7.58, 37.14], [1.76, 4.76, 37.14], [5.91, 7.9, 36.9], [5.91, 4.45, 36.9], [5.91, 3.04, 35.5], [1.76, 3.04, 35.5], [3.97, 3.03, 35.49], [7.86, 3.04, 35.49], [5.91, 4.45, 34.1], [5.91, 7.9, 34.1], [1.76, 4.76, 33.86], [1.76, 7.58, 33.86], [1.27, 6.17, 32.58], [5.46, 6.16, 32.5], [7.67, 6.17, 33.05], [2.9, 6.17, 31.58], [0.66, 7.74, 31.4], [0.66, 4.6, 31.4], [6.07, 7.69, 30.98], [6.07, 4.61, 31.01], [5.73, 3.03, 29.66], [1.54, 3.11, 30.28], [3.04, 3.21, 31.47], [8.02, 3.13, 29.46], [2.23, 4.67, 29.22], [2.29, 7.7, 29.27], [5.94, 10.97, 45.2], [6.0, 1.34, 45.2], [1.26, 12.42, 44.32], [5.54, 12.44, 44.04], [7.35, 12.4, 43.2], [3.58, 12.42, 44.4], [1.66, 1.39, 42.95], [1.68, 10.92, 42.95], [4.98, 1.41, 42.67], [4.96, 10.98, 42.63], [5.4, 9.31, 41.53], [1.18, 3.02, 41.47], [3.5, 3.03, 41.11], [7.11, 3.06, 42.44], [5.91, 10.72, 40.18], [5.91, 1.63, 40.18], [1.76, 11.03, 39.94], [1.76, 1.31, 39.94], [1.76, 12.44, 38.54], [5.91, 12.45, 38.55], [8.11, 12.44, 38.53], [3.71, 12.45, 38.53], [1.76, 1.31, 37.14], [1.76, 11.03, 37.14], [5.91, 1.63, 36.9], [5.91, 10.72, 36.9], [5.91, 9.31, 35.5], [1.76, 9.31, 35.5], [3.97, 9.3, 35.49], [7.86, 9.31, 35.49], [5.91, 10.72, 34.1], [5.91, 1.63, 34.1], [1.76, 11.03, 33.86], [1.76, 1.31, 33.86], [1.31, 12.45, 32.55], [5.52, 12.44, 32.46], [7.71, 12.46, 33.02], [2.93, 12.44, 31.54], [0.77, 1.54, 31.38], [0.74, 10.83, 31.38], [6.22, 1.48, 31.09], [6.24, 10.87, 31.11], [5.72, 9.3, 29.67], [1.53, 9.26, 30.29], [3.01, 9.17, 31.52], [8.02, 9.21, 29.48], [2.35, 10.51, 29.13], [2.37, 1.84, 29.13]], "largest_force_eV_per_A": 0.064}, "notes_on_the_results": {"warnings": ["PdP₂O₆'s bare levels, and so the dipole, are those of its partly filled plane, and may be far from a real surface's. So may the line-up, where the crystals hardly bond.", "SnF₃'s bare levels, and so the dipole, are those of its partly filled plane, and may be far from a real surface's. So may the line-up, where the crystals hardly bond.", "The joined cell has rearranged, moving an atom of Pd in PdP₂O₆ by 1.9 Å and an atom of F in SnF₃ by 2.3 Å, and another search could end elsewhere.", "Alone, the slab of PdP₂O₆ has rearranged, moving an atom of Pd by 1.9 Å. Its bare levels are that slab's, and the work is measured against it.", "Alone, the slab of SnF₃ has rearranged, moving an atom of F by 1.7 Å. Its bare levels are that slab's, and the work is measured against it.", "The comparison with measurements was made on an earlier build than this pair's runs, and wasn't repeated on theirs."], "why_null": "Values of bare_ionisation_energy_eV, bare_electron_affinity_eV, work_of_separation_J_per_m2, interface_dipole_eV and other_endings that aren't known to be sound are left out."}, "run_times": ["structure search with the learned potential PET-MAD and D3 (276 atoms): 1,130 s on 16 vCPUs (AMD EPYC).", "r²SCAN+rVV10 potentials and edges of a bulk crystal in our DFT code, 2 runs (8 to 18 atoms): 5 to 9 s each on 16 vCPUs (AMD EPYC).", "HSE06 band edges of a bulk crystal in our DFT code, 2 runs (8 to 18 atoms): 7 to 20 s each on 16 vCPUs (AMD EPYC, Intel Xeon).", "r²SCAN+rVV10 relaxation of a slab in our DFT code, 3 runs (96 to 276 atoms): 95 to 1,149 s each on 16 vCPUs (AMD EPYC, Intel Xeon).", "r²SCAN+rVV10 single point of a slab in our DFT code (276 atoms): 284 s on 60 vCPUs (AMD EPYC).", "r²SCAN+rVV10 single point of a slab in our DFT code, 2 runs (96 to 180 atoms): 63 to 175 s each on 16 vCPUs (AMD EPYC, Intel Xeon).", "structure search with the learned potential PET-MAD and D3 (276 atoms): 1,181 s on 16 vCPUs (Intel Xeon).", "r²SCAN+rVV10 single point of a slab in our DFT code, 2 runs (276 atoms): 447 to 582 s each on 32 vCPUs (Intel Xeon).", "r²SCAN+rVV10 single point of a slab in our DFT code, 4 runs (96 to 180 atoms): 80 to 220 s each on 16 vCPUs (AMD EPYC, Intel Xeon).", "potentials and band edges of a bulk crystal in our DFT code, in r²SCAN+rVV10, 2 runs (8 to 18 atoms): 3 to 8 s each on 16 vCPUs (AMD EPYC, Intel Xeon).", "r²SCAN+rVV10 relaxation of a slab in our DFT code (276 atoms): 1,309 s on 32 vCPUs (Intel Xeon).", "r²SCAN+rVV10 relaxation of a slab in our DFT code, 2 runs (96 to 180 atoms): 182 to 312 s each on 16 vCPUs (Intel Xeon).", "energies of bare slabs, with their faces cut and relaxed, in the learned potential PET-MAD with D3 (180 atoms): 169 s on 4 vCPUs (AMD EPYC).", "HSE06 band edges of PdP₂O₆, at listed points and over the zone, in our DFT code (18 atoms): 15 s on 16 vCPUs (AMD EPYC).", "HSE06 band edges of SnF₃, at listed points and over the zone, in our DFT code (8 atoms): 15 s on 16 vCPUs (AMD EPYC)."]}